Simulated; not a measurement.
{"formula": "Zr3Pt12Al", "space_group": "P4/mmm", "property": "Bader charges", "method": {"name": "r²SCAN, with Bader's analysis of the density", "program": "our DFT code", "known_error": "In our tests on over 100 crystals, our DFT code's and VASP's mean charges of an element differed by 0.01 e in the median, and by about 0.3 e at most, in perchlorates, where our DFT code's match a calculation with all the electrons."}, "notes": ["Sites are numbered by element in the order of the structure's list, and are given only where an element's atoms differ by 0.05 e or more.", "A Bader charge is not an oxidation state: in a salt it's usually smaller, and in an alloy it also counts how the atoms share the space.", "Our own script averages the atoms' charges, and gives any maximum of the density on a bond between two like atoms of a non-metal or metalloid to those atoms.", "Electrons between the atoms, as in an electride, count as an atom's unless the density has a maximum there.", "The values leave out spin–orbit coupling."], "structure": {"cell": {"a": 3.999, "c": 15.89}, "sites": [["Zr", "1a", 0, 0, 0], ["Zr", "2g", 0, 0, 0.2559], ["Pt", "1c", 0.5, 0.5, 0], ["Pt", "1d", 0.5, 0.5, 0.5], ["Pt", "2h", 0.5, 0.5, 0.2534], ["Pt", "4i", 0, 0.5, 0.1268], ["Pt", "4i", 0, 0.5, 0.3799], ["Al", "1b", 0, 0, 0.5]], "relaxed_in": "r²SCAN", "starting_structure": "a guess, made by putting other elements into a known structure and scaling its cell"}, "values": {"mean_charges_e": {"Zr": 1.96, "Pt": -0.66, "Al": 2.08}, "charges_of_unlike_sites_e": {"Pt1": -0.65, "Pt2": -0.65, "Pt3": -0.64, "Pt4": -0.64, "Pt5": -0.7}, "mean_basin_volumes_Å3": {"Zr": 11.4, "Pt": 17.9, "Al": 5.7}}, "ground_state": {"method": "r²SCAN", "program": "our DFT code", "energy_above_hull_meV_per_atom": 1, "magnetic_order": "none"}, "run_times": {"this_property": ["Our DFT code, r²SCAN single point with Bader charges (16 atoms, 864 k-points): 40 s on 16 vCPUs (Intel Xeon)."]}}